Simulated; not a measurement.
{"formula": "FrCr5S8", "space_group": "C2/m", "property": "altermagnetism and spin splitting", "method": {"name": "r²SCAN", "program": "dft", "known_error": "Its classing of a given order agreed with a second analysis for all 137 antiferromagnets in our tests, so it is as sure as the calculated order and structure."}, "notes": ["The values leave out spin–orbit coupling.", "The remaining notes are on the crystal's structure and ground state.", "Nearly all the compounds of Fr from which the hull is built are copies of like elements' compounds, so a missing competing phase is likelier than usual.", "r²SCAN can choose the wrong magnetic order, or give one to a crystal that really has none."], "caution": "The crystal's structure or ground state is in some doubt; see the notes after the results.", "structure": {"cell": {"a": 18.101, "b": 3.53, "c": 8.863, "beta": 105.32}, "sites": [["Fr", "2a", 0, 0, 0], ["Cr", "2d", 0, 0.5, 0.5], ["Cr", "4i", 0.1622, 0, 0.4862], ["Cr", "4i", 0.2058, 0, 0.8327], ["S", "4i", 0.0763, 0, 0.6488], ["S", "4i", 0.2593, 0, 0.3399], ["S", "4i", 0.3264, 0, 0.0179], ["S", "4i", 0.4099, 0, 0.6569]], "relaxed_in": "r²SCAN", "starting_structure": "a guess, made by putting other elements into another crystal's structure, with its cell estimated from like compounds, by learned potentials and a fit to DFT's volumes"}, "values": {"is_altermagnet": false, "largest_spin_moment_within_a_sphere_μB": 2.76}, "ground_state": {"method": "r²SCAN", "program": "dft", "energy_above_hull_meV_per_atom": 0, "magnetic_order": "antiferromagnetic"}, "notes_on_the_results": {"notes": ["In the calculated order, spins are opposed in all of the Cr2–Cr3 pairs at 2.96 Å and in none of the Cr1–Cr2 pairs at 3.46 Å. An element's sites are numbered as they come in the structure. The real crystal's pattern can be another.", "It isn't an altermagnet, since a translation takes one spin's atoms to the other's, which makes the two spins' bands the same at every k-point. None of the orders that were searched is one.", "The remaining notes are on the crystal's structure and ground state.", "Without a U, the gap in r²SCAN of a compound with moments on an open d shell can be several times too narrow."]}}